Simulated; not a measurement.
{"series": "Ordered monolayers: R = butyl; bare Cu(111); 3.64 molecules per nm²", "what_changes": "the head", "about": "These values are gathered from the members' own records, and the series may have further members that aren't given here. A pair of members is compared in the methods that have both. The methods disagree on it if two put it in opposite orders, each by more than any stated margin, and it's otherwise too close to tell if one is within that margin. Signs are counted likewise. A percentage is null where the mean size is within the margin. Agreement between methods doesn't show that they're right.", "quantities": [{"quantity": "the energy of the equation, per molecule, in eV", "methods_and_checks": ["Plane-wave PAW DFT in VASP 6.6.1, at 0 K with no vibrations. rev-vdW-DF2 relaxed the structures, and r²SCAN+rVV10, optB88-vdW and BEEF-vdW are single points on those. These calculations missed our marks against measured monolayers, as their changes of work function are off by 69 to 87%, mostly too negative, and their energies are unchecked. A second, harder search of 55 random layers found a packing over 0.1 eV lower for 3 of them, by up to 0.3 eV (16%). It moved their changes of work function, which depend strongly on the packing, by about 0.14 eV (12%) on average, and by up to 1.6 eV."], "members": [{"member": "R–COOH → RCOO* + ½ H₂", "rev-vdW-DF2": -0.88, "r²SCAN+rVV10": -1.1, "optB88-vdW": -1.11, "BEEF-vdW": -0.61}, {"member": "R–C≡CH → RCC* + ½ H₂", "rev-vdW-DF2": -0.98, "r²SCAN+rVV10": -1.27, "optB88-vdW": -1.05, "BEEF-vdW": -0.5}, {"member": "R–NH₂ → RNH₂*", "rev-vdW-DF2": -0.87, "r²SCAN+rVV10": -1.04, "optB88-vdW": -1.01, "BEEF-vdW": -0.45}, {"member": "R–OH → RO* + ½ H₂", "rev-vdW-DF2": -0.52, "r²SCAN+rVV10": -0.72, "optB88-vdW": -0.68, "BEEF-vdW": -0.2}, {"member": "R–PO(OH)₂ → RPO₃* + H₂", "rev-vdW-DF2": -0.54, "r²SCAN+rVV10": -0.88, "optB88-vdW": -0.8, "BEEF-vdW": -0.04}, {"member": "R–PO(OH)₂ → RPO₃H* + ½ H₂", "rev-vdW-DF2": -1.55, "r²SCAN+rVV10": -1.87, "optB88-vdW": -1.79, "BEEF-vdW": -1.04}, {"member": "R–SH → RS* + ½ H₂", "rev-vdW-DF2": -1.39, "r²SCAN+rVV10": -1.63, "optB88-vdW": -1.48, "BEEF-vdW": -0.92}, {"member": "R–SO₃H → RSO₃* + ½ H₂", "rev-vdW-DF2": -1.15, "r²SCAN+rVV10": -1.44, "optB88-vdW": -1.41, "BEEF-vdW": -0.82}], "agreement": {"margin": 0.1, "all methods": {"on_each_member's_sign": {"agree": 7, "disagree": 0, "too_close_to_tell": 1}, "on_each_pair's_order": {"agree": 23, "disagree": 2, "too_close_to_tell": 3}}, "r²SCAN+rVV10 against rev-vdW-DF2": {"on_each_member's_sign": {"agree": 8, "disagree": 0}, "on_each_pair's_order": {"agree": 25, "disagree": 0, "too_close_to_tell": 3}, "mean_difference": -0.259, "mean_absolute_difference_as_percent_of_the_mean_size": 26.3, "mean_absolute_difference_in_changes_between_members_as_percent_of_their_mean_size": 16.5}, "optB88-vdW against rev-vdW-DF2": {"on_each_member's_sign": {"agree": 8, "disagree": 0}, "on_each_pair's_order": {"agree": 23, "disagree": 0, "too_close_to_tell": 5}, "mean_difference": -0.181, "mean_absolute_difference_as_percent_of_the_mean_size": 18.4, "mean_absolute_difference_in_changes_between_members_as_percent_of_their_mean_size": 20.6}, "BEEF-vdW against rev-vdW-DF2": {"on_each_member's_sign": {"agree": 7, "disagree": 0, "too_close_to_tell": 1}, "on_each_pair's_order": {"agree": 23, "disagree": 0, "too_close_to_tell": 5}, "mean_difference": 0.412, "mean_absolute_difference_as_percent_of_the_mean_size": 41.9, "mean_absolute_difference_in_changes_between_members_as_percent_of_their_mean_size": 24.8}}}, {"quantity": "the change of work function, in eV", "methods_and_checks": ["Plane-wave PAW DFT in VASP 6.6.1, at 0 K with no vibrations. rev-vdW-DF2 relaxed the structures, and r²SCAN+rVV10, optB88-vdW and BEEF-vdW are single points on those. These calculations missed our marks against measured monolayers, as their changes of work function are off by 69 to 87%, mostly too negative, and their energies are unchecked. A second, harder search of 55 random layers found a packing over 0.1 eV lower for 3 of them, by up to 0.3 eV (16%). It moved their changes of work function, which depend strongly on the packing, by about 0.14 eV (12%) on average, and by up to 1.6 eV."], "members": [{"member": "R–COOH → RCOO* + ½ H₂", "rev-vdW-DF2": -0.92, "r²SCAN+rVV10": -0.98, "optB88-vdW": -0.87, "BEEF-vdW": -0.77}, {"member": "R–C≡CH → RCC* + ½ H₂", "rev-vdW-DF2": -1.77, "r²SCAN+rVV10": -1.85, "optB88-vdW": -1.72, "BEEF-vdW": -1.64}, {"member": "R–NH₂ → RNH₂*", "rev-vdW-DF2": -2.41, "r²SCAN+rVV10": -2.49, "optB88-vdW": -2.37, "BEEF-vdW": -2.35}, {"member": "R–OH → RO* + ½ H₂", "rev-vdW-DF2": -1.5, "r²SCAN+rVV10": -1.54, "optB88-vdW": -1.45, "BEEF-vdW": -1.36}, {"member": "R–PO(OH)₂ → RPO₃* + H₂", "rev-vdW-DF2": -0.73, "r²SCAN+rVV10": -0.73, "optB88-vdW": -0.67, "BEEF-vdW": -0.53}, {"member": "R–PO(OH)₂ → RPO₃H* + ½ H₂", "rev-vdW-DF2": -1.02, "r²SCAN+rVV10": -1.07, "optB88-vdW": -0.97, "BEEF-vdW": -0.88}, {"member": "R–SH → RS* + ½ H₂", "rev-vdW-DF2": -1.01, "r²SCAN+rVV10": -1.04, "optB88-vdW": -0.95, "BEEF-vdW": -0.87}, {"member": "R–SO₃H → RSO₃* + ½ H₂", "rev-vdW-DF2": -0.01, "r²SCAN+rVV10": -0.03, "optB88-vdW": 0.04, "BEEF-vdW": 0.15}], "agreement": {"margin": 0.3, "all methods": {"on_each_member's_sign": {"agree": 7, "disagree": 0, "too_close_to_tell": 1}, "on_each_pair's_order": {"agree": 21, "disagree": 0, "too_close_to_tell": 7}}, "r²SCAN+rVV10 against rev-vdW-DF2": {"on_each_member's_sign": {"agree": 7, "disagree": 0, "too_close_to_tell": 1}, "on_each_pair's_order": {"agree": 21, "disagree": 0, "too_close_to_tell": 7}, "mean_difference": -0.045, "mean_absolute_difference_as_percent_of_the_mean_size": 3.8, "mean_absolute_difference_in_changes_between_members_as_percent_of_their_mean_size": 4.0}, "optB88-vdW against rev-vdW-DF2": {"on_each_member's_sign": {"agree": 7, "disagree": 0, "too_close_to_tell": 1}, "on_each_pair's_order": {"agree": 21, "disagree": 0, "too_close_to_tell": 7}, "mean_difference": 0.0513, "mean_absolute_difference_as_percent_of_the_mean_size": 4.4, "mean_absolute_difference_in_changes_between_members_as_percent_of_their_mean_size": 0.8}, "BEEF-vdW against rev-vdW-DF2": {"on_each_member's_sign": {"agree": 7, "disagree": 0, "too_close_to_tell": 1}, "on_each_pair's_order": {"agree": 21, "disagree": 0, "too_close_to_tell": 7}, "mean_difference": 0.14, "mean_absolute_difference_as_percent_of_the_mean_size": 12.0, "mean_absolute_difference_in_changes_between_members_as_percent_of_their_mean_size": 4.9}}}]}